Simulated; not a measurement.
{"series": "Selective deposition: each precursor on a layer of ethanedithiol [1,2-ethanedithiol] on bare Cu(111)", "what_changes": "the precursor", "about": "These values are gathered from the members' own records, and the series may have further members that aren't given here. A pair of members is compared in the methods that have both. The methods disagree on it if two put it in opposite orders, each by more than any stated margin, and it's otherwise too close to tell if one is within that margin. Signs are counted likewise. A percentage is null where the mean size is within the margin. Agreement between methods doesn't show that they're right.", "quantities": [{"quantity": "the whole precursor's adsorption energy on the full layer, in eV", "methods_and_checks": ["Plane-wave PAW DFT on slabs in the DFT code. Learned potentials proposed the structures, r²SCAN+rVV10 converged them, and any other method is a single point on those. Energies have no zero-point terms. Each member has the fastest of its searched reactions, by transition-state theory at 250 °C and 10 Pa, so the sort can change along the series. A product can fall back until its by-product leaves, or until a further step uses it up, which is assumed to take a second. An H atom that splits off an arriving molecule on a metal is assumed not to return. The layer is one packing in a small periodic cell, on an ideal slab, and a missing molecule repeats in every cell. A real layer has a range of gaps, and boundaries and dirt, and can spread aside to make room. A co-reactant can also change it, as by hydrolysing a silane's remaining ligands. So these numbers don't say whether a real film grows. No barrier in a layer has been checked against a measurement. Forty cases on layers were searched again, from another seed and with twice the effort. In r²SCAN+rVV10, 76 bound states moved by 0.06 eV on average (5% of the binding), and three were lower by 0.2 to 0.9 eV. 126 reactions' tops moved by 0.15 eV (13% of their mean distance from the gas's level): 12 were lower by 0.2 to 1.3 eV, and 14 higher by 0.2 to 1.0. So the fastest rate at 250 °C moved over a hundredfold on 17 of 75 faces. Both searches share their potentials and their rules for sites, and can miss the same path. These are calculated steps on ideal slabs, and no forecast of whether or where a film grows, even where the methods agree. A rule that we built on such steps called 22 of 50 published cases of selective deposition rightly (44%), where always saying “no selectivity” gets 25."], "members": [{"member": "HfCl₄ [hafnium tetrachloride]", "r²SCAN+rVV10": -0.72, "rev-vdW-DF2": -0.65, "optB88-vdW": -0.82}, {"member": "Ru(EtCp)₂ [bis(ethylcyclopentadienyl)ruthenium]", "r²SCAN+rVV10": -0.74, "rev-vdW-DF2": -0.65, "optB88-vdW": -0.88}], "agreement": {"margin": 0.1, "all methods": {"on_each_member's_sign": {"agree": 2, "disagree": 0}, "on_each_pair's_order": {"agree": 0, "disagree": 0, "too_close_to_tell": 1}}, "rev-vdW-DF2 against r²SCAN+rVV10": {"on_each_member's_sign": {"agree": 2, "disagree": 0}, "on_each_pair's_order": {"agree": 0, "disagree": 0, "too_close_to_tell": 1}, "mean_difference": 0.08, "mean_absolute_difference_as_percent_of_the_mean_size": 11.0, "mean_absolute_difference_in_changes_between_members_as_percent_of_their_mean_size": null}, "optB88-vdW against r²SCAN+rVV10": {"on_each_member's_sign": {"agree": 2, "disagree": 0}, "on_each_pair's_order": {"agree": 0, "disagree": 0, "too_close_to_tell": 1}, "mean_difference": -0.12, "mean_absolute_difference_as_percent_of_the_mean_size": 16.4, "mean_absolute_difference_in_changes_between_members_as_percent_of_their_mean_size": null}}}, {"quantity": "the energy of the fastest reaction's top on the full layer, from the reactants, in eV", "methods_and_checks": ["Plane-wave PAW DFT on slabs in the DFT code. Learned potentials proposed the structures, r²SCAN+rVV10 converged them, and any other method is a single point on those. Energies have no zero-point terms. Each member has the fastest of its searched reactions, by transition-state theory at 250 °C and 10 Pa, so the sort can change along the series. A product can fall back until its by-product leaves, or until a further step uses it up, which is assumed to take a second. An H atom that splits off an arriving molecule on a metal is assumed not to return. The layer is one packing in a small periodic cell, on an ideal slab, and a missing molecule repeats in every cell. A real layer has a range of gaps, and boundaries and dirt, and can spread aside to make room. A co-reactant can also change it, as by hydrolysing a silane's remaining ligands. So these numbers don't say whether a real film grows. No barrier in a layer has been checked against a measurement. Forty cases on layers were searched again, from another seed and with twice the effort. In r²SCAN+rVV10, 76 bound states moved by 0.06 eV on average (5% of the binding), and three were lower by 0.2 to 0.9 eV. 126 reactions' tops moved by 0.15 eV (13% of their mean distance from the gas's level): 12 were lower by 0.2 to 1.3 eV, and 14 higher by 0.2 to 1.0. So the fastest rate at 250 °C moved over a hundredfold on 17 of 75 faces. Both searches share their potentials and their rules for sites, and can miss the same path. These are calculated steps on ideal slabs, and no forecast of whether or where a film grows, even where the methods agree. A rule that we built on such steps called 22 of 50 published cases of selective deposition rightly (44%), where always saying “no selectivity” gets 25."], "members": [{"member": "HfCl₄ [hafnium tetrachloride]", "note": "[C₂H₄S₂]H* + HfCl₄ → [C₂H₄S₂]HfCl₃* + HCl, where the inhibitor's group is in square brackets.", "r²SCAN+rVV10": 0.16, "rev-vdW-DF2": 0.22, "optB88-vdW": 0.05}, {"member": "Ru(EtCp)₂ [bis(ethylcyclopentadienyl)ruthenium]", "note": "[C₂H₄S₂]H* + Ru(EtCp)₂ → [C₂H₄S₂]Ru(EtCp)* + EtCpH, where the inhibitor's group is in square brackets.", "r²SCAN+rVV10": 1.04, "rev-vdW-DF2": 1.04, "optB88-vdW": 0.77}], "agreement": {"margin": 0.1, "all methods": {"on_each_member's_sign": {"agree": 1, "disagree": 0, "too_close_to_tell": 1}, "on_each_pair's_order": {"agree": 1, "disagree": 0}}, "rev-vdW-DF2 against r²SCAN+rVV10": {"on_each_member's_sign": {"agree": 2, "disagree": 0}, "on_each_pair's_order": {"agree": 1, "disagree": 0}, "mean_difference": 0.03, "mean_absolute_difference_as_percent_of_the_mean_size": 5.0, "mean_absolute_difference_in_changes_between_members_as_percent_of_their_mean_size": 6.8}, "optB88-vdW against r²SCAN+rVV10": {"on_each_member's_sign": {"agree": 1, "disagree": 0, "too_close_to_tell": 1}, "on_each_pair's_order": {"agree": 1, "disagree": 0}, "mean_difference": -0.19, "mean_absolute_difference_as_percent_of_the_mean_size": 31.7, "mean_absolute_difference_in_changes_between_members_as_percent_of_their_mean_size": 18.2}}}, {"quantity": "the whole precursor's adsorption energy on the layer with one molecule missing, in eV", "methods_and_checks": ["Plane-wave PAW DFT on slabs in the DFT code. Learned potentials proposed the structures, r²SCAN+rVV10 converged them, and any other method is a single point on those. Energies have no zero-point terms. Each member has the fastest of its searched reactions, by transition-state theory at 250 °C and 10 Pa, so the sort can change along the series. A product can fall back until its by-product leaves, or until a further step uses it up, which is assumed to take a second. An H atom that splits off an arriving molecule on a metal is assumed not to return. The layer is one packing in a small periodic cell, on an ideal slab, and a missing molecule repeats in every cell. A real layer has a range of gaps, and boundaries and dirt, and can spread aside to make room. A co-reactant can also change it, as by hydrolysing a silane's remaining ligands. So these numbers don't say whether a real film grows. No barrier in a layer has been checked against a measurement. Forty cases on layers were searched again, from another seed and with twice the effort. In r²SCAN+rVV10, 76 bound states moved by 0.06 eV on average (5% of the binding), and three were lower by 0.2 to 0.9 eV. 126 reactions' tops moved by 0.15 eV (13% of their mean distance from the gas's level): 12 were lower by 0.2 to 1.3 eV, and 14 higher by 0.2 to 1.0. So the fastest rate at 250 °C moved over a hundredfold on 17 of 75 faces. Both searches share their potentials and their rules for sites, and can miss the same path. These are calculated steps on ideal slabs, and no forecast of whether or where a film grows, even where the methods agree. A rule that we built on such steps called 22 of 50 published cases of selective deposition rightly (44%), where always saying “no selectivity” gets 25."], "members": [{"member": "HfCl₄ [hafnium tetrachloride]", "r²SCAN+rVV10": -1.25, "rev-vdW-DF2": -1.1, "optB88-vdW": -1.27}, {"member": "Ru(EtCp)₂ [bis(ethylcyclopentadienyl)ruthenium]", "r²SCAN+rVV10": -0.83, "rev-vdW-DF2": -0.75, "optB88-vdW": -1.05}], "agreement": {"margin": 0.1, "all methods": {"on_each_member's_sign": {"agree": 2, "disagree": 0}, "on_each_pair's_order": {"agree": 1, "disagree": 0}}, "rev-vdW-DF2 against r²SCAN+rVV10": {"on_each_member's_sign": {"agree": 2, "disagree": 0}, "on_each_pair's_order": {"agree": 1, "disagree": 0}, "mean_difference": 0.115, "mean_absolute_difference_as_percent_of_the_mean_size": 11.1, "mean_absolute_difference_in_changes_between_members_as_percent_of_their_mean_size": 16.7}, "optB88-vdW against r²SCAN+rVV10": {"on_each_member's_sign": {"agree": 2, "disagree": 0}, "on_each_pair's_order": {"agree": 1, "disagree": 0}, "mean_difference": -0.12, "mean_absolute_difference_as_percent_of_the_mean_size": 11.5, "mean_absolute_difference_in_changes_between_members_as_percent_of_their_mean_size": 47.6}}}, {"quantity": "the energy of the fastest reaction's top on the layer with one molecule missing, from the reactants, in eV", "methods_and_checks": ["Plane-wave PAW DFT on slabs in the DFT code. Learned potentials proposed the structures, r²SCAN+rVV10 converged them, and any other method is a single point on those. Energies have no zero-point terms. Each member has the fastest of its searched reactions, by transition-state theory at 250 °C and 10 Pa, so the sort can change along the series. A product can fall back until its by-product leaves, or until a further step uses it up, which is assumed to take a second. An H atom that splits off an arriving molecule on a metal is assumed not to return. The layer is one packing in a small periodic cell, on an ideal slab, and a missing molecule repeats in every cell. A real layer has a range of gaps, and boundaries and dirt, and can spread aside to make room. A co-reactant can also change it, as by hydrolysing a silane's remaining ligands. So these numbers don't say whether a real film grows. No barrier in a layer has been checked against a measurement. Forty cases on layers were searched again, from another seed and with twice the effort. In r²SCAN+rVV10, 76 bound states moved by 0.06 eV on average (5% of the binding), and three were lower by 0.2 to 0.9 eV. 126 reactions' tops moved by 0.15 eV (13% of their mean distance from the gas's level): 12 were lower by 0.2 to 1.3 eV, and 14 higher by 0.2 to 1.0. So the fastest rate at 250 °C moved over a hundredfold on 17 of 75 faces. Both searches share their potentials and their rules for sites, and can miss the same path. These are calculated steps on ideal slabs, and no forecast of whether or where a film grows, even where the methods agree. A rule that we built on such steps called 22 of 50 published cases of selective deposition rightly (44%), where always saying “no selectivity” gets 25."], "members": [{"member": "HfCl₄ [hafnium tetrachloride]", "note": "[C₂H₄S₂]H* + HfCl₄ → [C₂H₄S₂]HfCl₃* + HCl, where the inhibitor's group is in square brackets. Its top is a constrained structure, and no saddle. Its products apart lie higher still.", "r²SCAN+rVV10": -0.32, "rev-vdW-DF2": -0.19, "optB88-vdW": -0.32}, {"member": "Ru(EtCp)₂ [bis(ethylcyclopentadienyl)ruthenium]", "note": "Ru(EtCp)₂ → C₁₄H₁₇Ru* + H*, by C–H scission. Somewhere on its path inhibitors have moved across the face, with no barrier calculated for that.", "r²SCAN+rVV10": 0.97, "rev-vdW-DF2": 1.17, "optB88-vdW": 0.9}], "agreement": {"margin": 0.1, "all methods": {"on_each_member's_sign": {"agree": 2, "disagree": 0}, "on_each_pair's_order": {"agree": 1, "disagree": 0}}, "rev-vdW-DF2 against r²SCAN+rVV10": {"on_each_member's_sign": {"agree": 2, "disagree": 0}, "on_each_pair's_order": {"agree": 1, "disagree": 0}, "mean_difference": 0.165, "mean_absolute_difference_as_percent_of_the_mean_size": 25.6, "mean_absolute_difference_in_changes_between_members_as_percent_of_their_mean_size": 5.4}, "optB88-vdW against r²SCAN+rVV10": {"on_each_member's_sign": {"agree": 2, "disagree": 0}, "on_each_pair's_order": {"agree": 1, "disagree": 0}, "mean_difference": -0.035, "mean_absolute_difference_as_percent_of_the_mean_size": 5.4, "mean_absolute_difference_in_changes_between_members_as_percent_of_their_mean_size": 5.4}}}]}